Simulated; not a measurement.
{"material": "P2₁/c Pt₅Se₄(001) on F-43m BP(110)", "family": "metals on semiconductors and insulators", "design": {"substrate": "BP", "film": "Pt5Se4", "fit": 1}, "method": "One abrupt interface between two stoichiometric slabs in vacuum, at 0 K, with the film strained to the substrate. Indices are on the axes of each space group's standard setting. Each crystal was relaxed beforehand in r²SCAN+rVV10 in VASP. The learned potential PET-MAD ranked its faces and endings, and with D3 chose the arrangement, and but for magnetic metals and some other magnets set the film's thinning and inner displacements and each slab's far face, which DFT holds as they are. r²SCAN+rVV10 in our DFT code (PAW, 480 eV, dipole correction) relaxed up to 6 Å on each side of the interface, and the same atoms of each slab alone, for up to three pairs of endings. The values are those of the pair with the highest work of separation less the cost of its two cuts, which is the potential's less what the bare slabs gain in DFT. Band edges are those of the unstrained bulk crystals in HSE06, plus any spin–orbit shift from r²SCAN in VASP, lined up by the atoms' potentials in each slab's middle, and followed to the interface along any field there.", "check_against_measurements": {"summary": "The barriers were compared with published measurements on 249 pairs, whatever face was measured and with a pair's two barriers related by its measured gap, and were 0.45 eV off for electrons and 0.53 for holes (root mean square), with the largest misses on wide gaps. Their differences between two substrates under one metal beat predicting none, though for electrons only narrowly without the gaps of over 5 eV, but those between two metals on one substrate didn't: they were 0.44 eV off against 0.38, though 70% of those measured at 0.2 eV or more had the right sign. The works were compared with those of 62 pairs, mostly from liquid drops on ceramics or glass and then raised by 28% (the median by which the solid metals' calculated surface energies exceed their liquids' measured surface tensions), and were 0.76 J/m² too high on average, most of all on nitrides, SiC and diamond, and their differences were worse than predicting none (1.04 against 0.54 J/m²). The dipole is unchecked. Where two metals' barriers were calculated to differ by 0.65 eV or more, the measured difference was typically a third of that, so a ranking of metals is the calculation's, and may not hold in real contacts. The 25 electron barriers that were calculated at 0.6 eV or less, with 1.5 eV or more for holes, were 0.5 eV too low on average. About a fifth of the library was added after this comparison: most of its magnets, ordered alloys and semimetals, every crystal of over 24 atoms, and those with Pr, Nd or a noble gas. Eleven electron barriers with those metals, seven of them Cr's, were then 0.77 eV off, or 0.43 without Cr on BN, which was 2.2 eV too low. Three more were stopped unfinished.", "properties": {"electron barrier": {"bar": "missed, with an error in a change of substrate of 0.63 eV, against a bar of 0.40 and 1.31 for predicting no change", "least_change_taken_as_resolved": "0.65 eV"}, "hole barrier": {"bar": "missed, with an error in a change of substrate of 0.80 eV, against a bar of 0.40 and 1.71 for predicting no change", "least_change_taken_as_resolved": "0.8 eV"}}, "failed": {"a barrier's change between two metals on one substrate": "an error of 0.44 eV, against a bar of 0.40 and 0.38 for predicting no change", "work of separation": "an error in a change of 1.04 J/m², against a bar of 0.45 and 0.54 for predicting no change"}}, "known_limit": "Against measurements of liquid metals on crystals with a gap, this method's works of separation did worse than predicting no change. They are those of ideal, clean faces, and can be many times the measured ones, above all on diamond, SiC and nitrides. Our DFT code often warns that a k-mesh, which is shifted off Γ, lacks the crystal's symmetry. For 107 bulk crystals with that warning, the HSE06 gaps were within 0.1 eV of VASP's. Its effect on the slabs is untested.", "warnings": ["Nothing tests how far the two crystals would react in time, or whether this interface could be grown. Other faces, endings or oxygen contents can give very different values."], "substrate": {"formula": "BP", "space_group": "F-43m", "lattice_lengths_A": [4.527, 4.527, 4.527], "face": "(110)", "cells_in_the_ending": 1, "outer_planes_before_relaxing": "BP, BP at 1.6 Å", "on_the_relaxed_bare_face": "each element's outermost atom lies at a depth of 0.0 Å for P and 0.5 Å for B", "hse06_gap_eV": 1.95, "r2scan_rvv10_gap_without_spin_orbit_coupling_eV": 1.38, "spin_orbit_coupling_included": false, "bare_ionisation_energy_eV": 6.09, "bare_electron_affinity_eV": 4.14}, "film": {"formula": "Pt5Se4", "space_group": "P2_1/c", "lattice_lengths_A": [6.603, 4.636, 11.174], "face": "(001)", "cells_in_the_ending": 1, "outer_planes_before_relaxing": "Pt, Se₂ at 0.3 Å, Pt₃ at 1.9 Å", "on_the_relaxed_bare_face": "each element's outermost atom lies at a depth of 0.0 Å for Pt and 0.1 Å for Se", "note": "The lattice lengths are the unstrained crystal's, and the bare levels the strained film's.", "bare_work_function_eV": 5.19}, "fit": "1 cell of Pt₅Se₄(001) on 2 of BP(110), with [010] along [001], in 29.0 Å² and 83 atoms; the film is strained by −2.4% and −3.0% in the plane and +3.0% along its normal", "values": {"electron_barrier_eV": 1.15, "hole_barrier_eV": 0.8, "work_of_separation_J_per_m2": 1.49, "shortest_distance_across_A": 2.08, "interface_dipole_eV": -0.09}, "standard_errors": {}, "definitions": {"electron_barrier_eV": "The substrate's conduction edge less the Fermi level.", "hole_barrier_eV": "The Fermi level less the substrate's valence edge.", "work_of_separation_J_per_m2": "The energy to part the interface into two relaxed slabs, with the film still strained.", "shortest_distance_across_A": "The shortest distance between an atom of the substrate and one of the film.", "interface_dipole_eV": "How far joining raises the film's levels against the substrate's, from where a common vacuum level puts them."}, "search": ["the learned potential PET-MAD, with D3's dispersion, relaxed 32 placings, and has a work of separation of 1.87 J/m² for this one", "BP ends, before relaxing and in one cell of its face, in BP, BP at 1.6 Å", "Pt₅Se₄ ends, before relaxing and in one cell of its face, in Pt, Se₂ at 0.3 Å, Pt₃ at 1.9 Å"], "other_endings": [], "bonding": "shortest distance across 2.08 Å (Se–B, the film's atom first); contacts within 1.17 times their covalent radii and 0.7 Å of both atoms' shortest: Se–B 3.5 per nm² at 2.08 Å, Se–P 3.5 per nm² at 2.33 Å, Pt–B 3.5 per nm² at 2.34 Å, Pt–P 3.5 per nm² at 2.45 Å", "structure": {"cell_A": [[0.0, 4.527, 0.0], [-6.402, 0.0, 0.0], [0.0, 0.0, 51.2]], "symbols": "B P B P B P B P B P B P B P B P B P B P B P B P B P B P B P B P B P B P B P B P B P B P B P B P B P B P B P B P Pt Se Se Pt Pt Pt Se Se Pt Pt Se Se Pt Pt Pt Se Se Pt Pt Se Se Pt Pt Pt Se Se Pt", "substrate_atoms": 56, "positions_from_the_learned_potential_A": [[-1.6, 2.03, 7.31], [-3.2, 1.09, 6.84], [-3.2, 0.0, 8.56], [-1.6, 3.43, 8.58], [-1.6, 2.26, 10.19], [-3.2, 1.13, 10.18], [-3.2, 0.0, 11.78], [-1.6, 3.4, 11.78], [-1.6, 2.26, 13.38], [-3.2, 1.13, 13.38], [-3.2, 0.0, 14.98], [-1.6, 3.4, 14.98], [-1.6, 2.26, 16.59], [-3.2, 1.13, 16.59], [-3.2, 0.0, 18.19], [-1.6, 3.4, 18.19], [-1.6, 2.26, 19.79], [-3.2, 1.13, 19.79], [-3.2, 0.0, 21.39], [-1.6, 3.4, 21.39], [-1.6, 2.26, 22.99], [-3.2, 1.13, 22.98], [-3.2, 4.52, 24.57], [-1.6, 3.39, 24.6], [-1.63, 2.25, 26.22], [-3.22, 1.14, 26.14], [-3.32, 0.13, 27.77], [-1.67, 3.56, 27.7], [-4.8, 2.03, 7.31], [-6.4, 1.09, 6.84], [-6.4, 0.0, 8.56], [-4.8, 3.43, 8.58], [-4.8, 2.26, 10.19], [-6.4, 1.13, 10.18], [0.0, 0.0, 11.78], [-4.8, 3.4, 11.78], [-4.8, 2.26, 13.38], [0.0, 1.13, 13.38], [0.0, 0.0, 14.98], [-4.8, 3.4, 14.98], [-4.8, 2.26, 16.59], [0.0, 1.13, 16.59], [0.0, 0.0, 18.19], [-4.8, 3.4, 18.19], [-4.8, 2.26, 19.79], [0.0, 1.13, 19.79], [0.0, 0.0, 21.39], [-4.8, 3.4, 21.39], [-4.8, 2.26, 22.97], [-0.0, 1.13, 22.99], [-0.01, 0.01, 24.6], [-4.81, 3.41, 24.56], [-4.79, 2.25, 26.1], [-6.38, 1.13, 26.24], [-6.35, 4.37, 27.76], [-4.71, 3.27, 27.73], [-4.12, 3.13, 44.36], [-2.17, 4.51, 44.33], [-6.06, 1.72, 44.26], [-3.02, 1.57, 42.62], [-5.21, 0.16, 42.58], [-0.89, 3.11, 42.65], [-4.29, 3.0, 41.03], [-1.76, 0.23, 41.03], [-6.25, 1.64, 40.69], [-3.04, 3.89, 38.95], [-1.09, 2.53, 38.63], [-4.98, 0.74, 38.57], [-1.98, 0.86, 37.03], [-4.1, 2.37, 37.0], [-6.22, 3.89, 36.97], [-3.21, 4.01, 35.43], [-0.7, 2.22, 35.38], [-5.15, 0.85, 35.06], [-1.97, 3.1, 33.33], [-0.0, 4.47, 33.04], [-3.91, 1.76, 32.88], [-0.84, 1.62, 31.47], [-2.99, 0.12, 31.35], [-5.1, 3.16, 31.3], [-2.07, 2.92, 29.89], [-5.98, 0.38, 29.72], [-3.99, 1.63, 29.39]], "relaxed_positions_A": [[-1.6, 2.03, 7.31], [-3.2, 1.09, 6.84], [-3.2, 0.0, 8.56], [-1.6, 3.43, 8.58], [-1.6, 2.26, 10.19], [-3.2, 1.13, 10.18], [-3.2, 0.0, 11.78], [-1.6, 3.4, 11.78], [-1.6, 2.26, 13.38], [-3.2, 1.13, 13.38], [-3.2, 0.0, 14.98], [-1.6, 3.4, 14.98], [-1.6, 2.26, 16.59], [-3.2, 1.13, 16.59], [-3.2, 0.0, 18.19], [-1.6, 3.4, 18.19], [-1.6, 2.26, 19.79], [-3.2, 1.13, 19.79], [-3.2, 0.0, 21.39], [-1.6, 3.4, 21.39], [-1.6, 2.26, 23.0], [-3.2, 1.13, 22.98], [-3.2, 4.52, 24.57], [-1.6, 3.39, 24.61], [-1.62, 2.25, 26.24], [-3.22, 1.13, 26.15], [-3.31, 0.12, 27.78], [-1.67, 3.57, 27.72], [-4.8, 2.03, 7.31], [-6.4, 1.09, 6.84], [-6.4, 0.0, 8.56], [-4.8, 3.43, 8.58], [-4.8, 2.26, 10.19], [-6.4, 1.13, 10.18], [0.0, 0.0, 11.78], [-4.8, 3.4, 11.78], [-4.8, 2.26, 13.38], [0.0, 1.13, 13.38], [0.0, 0.0, 14.98], [-4.8, 3.4, 14.98], [-4.8, 2.26, 16.59], [0.0, 1.13, 16.59], [0.0, 0.0, 18.19], [-4.8, 3.4, 18.19], [-4.8, 2.26, 19.79], [0.0, 1.13, 19.79], [0.0, 0.0, 21.39], [-4.8, 3.4, 21.39], [-4.81, 2.26, 22.98], [-0.0, 1.13, 23.0], [-0.01, 0.0, 24.61], [-4.81, 3.4, 24.57], [-4.79, 2.25, 26.12], [-6.38, 1.13, 26.25], [-6.33, 4.37, 27.79], [-4.71, 3.26, 27.74], [-4.09, 3.13, 44.41], [-2.15, 4.51, 44.38], [-6.04, 1.72, 44.32], [-3.0, 1.57, 42.67], [-5.19, 0.16, 42.63], [-0.87, 3.11, 42.71], [-4.26, 2.99, 41.08], [-1.74, 0.23, 41.08], [-6.23, 1.64, 40.74], [-3.02, 3.89, 39.01], [-1.06, 2.53, 38.68], [-4.95, 0.74, 38.62], [-1.95, 0.86, 37.09], [-4.07, 2.37, 37.05], [-6.19, 3.89, 37.03], [-3.18, 4.01, 35.49], [-0.67, 2.21, 35.43], [-5.12, 0.85, 35.11], [-1.95, 3.11, 33.37], [0.01, 4.48, 33.09], [-3.88, 1.76, 32.93], [-0.83, 1.63, 31.49], [-2.98, 0.12, 31.38], [-5.09, 3.16, 31.35], [-2.07, 2.93, 29.93], [-5.99, 0.38, 29.77], [-3.99, 1.63, 29.42]], "largest_force_eV_per_A": 0.011}, "run_times": ["structure search with the learned potential PET-MAD and D3 (83 atoms): 160 s on 16 vCPUs (AMD EPYC).", "r²SCAN+rVV10 potentials and edges of a bulk crystal in our DFT code (2 atoms): 6 s on 16 vCPUs (Intel Xeon).", "HSE06 band edges of a bulk crystal in our DFT code (2 atoms): 7 s on 16 vCPUs (Intel Xeon).", "r²SCAN+rVV10 relaxation of a slab in our DFT code, 3 runs (27 to 83 atoms): 63 to 312 s each on 16 vCPUs (Intel Xeon).", "r²SCAN+rVV10 single point of a slab in our DFT code, 3 runs (27 to 83 atoms): 65 to 305 s each on 16 vCPUs (Intel Xeon)."]}